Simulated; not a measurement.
{"formula": "Rb2U3O8(SeO3)2", "space_group": "P-1", "property": "orbital make-up of the electronic states", "method": {"name": "r²SCAN, with Löwdin's projections of the states", "program": "our DFT code", "known_error": "In our tests on 61 crystals, our DFT code and VASP agreed within 0.05 eV on a centre and 1 point on a share nine times in ten, but another choice of orbitals often changes a share by 10 to 60% of itself, and typically moves a centre by 0.1 eV, or by 0.3 for an early metal's d and 0.7 for a metal's p."}, "notes": ["Our DFT code projects the states on free atoms' orbitals, made orthogonal by Löwdin's method, and our own script averages over energy, so counts and shares are approximate.", "A shell's centre is the mean energy of the middle 80% of its filled states, over all its element's atoms, and its marks are the means around their 10% and 90% points. Its count includes its share of the bonds, so a formally empty shell has one too.", "What a shell has below the lowest energy that is counted, as in the 2s bands of N, O and F, is left out, so its count can be short.", "Energies are from the valence-band top, and states are counted down to −12 eV, or −17 for Rb 4p. A shell may have gaps between its marks, so its centre is a mean and needn't be a level. Weight in a distant band can pull a mark far out, and the centre too.", "In reality the 5f states of U are much changed by spin–orbit coupling and by correlation, which are left out, so their figures are only a rough guide.", "The shares of the highest filled and the lowest empty state are means over any states that are degenerate with them. Those within 0.3 eV can differ, since a flatter band nearby can outweigh that state.", "The rest of the states lies in shells that aren't named, such as most elements' outer s, or in no orbital, as between the atoms. Most metals' empty p shells aren't projected on, so their neighbours' counts and shares take in part of that weight.", "The d shell of U is wide enough to take in part of the neighbours' states, so its weight in the filled states can be too high.", "These states are calculated without spin–orbit coupling, which would split Rb 4p and Se 4p.", "The remaining notes are on the crystal's structure and ground state.", "Where empty 5f levels set the gap, that in r²SCAN can be far narrower than a hybrid functional's, and we haven't tested it against measurement.", "With spin–orbit coupling a gap in r²SCAN is usually too narrow, so it needn't be nearer the real one than the gap without."], "values": {"filled_shells": {"Rb 4p": {"electrons_per_atom": 6.0, "centre_eV": -8.71, "lower_mark_eV": -8.8, "upper_mark_eV": -8.6}, "U 6d": {"electrons_per_atom": 1.7, "centre_eV": -3.35, "lower_mark_eV": -5.5, "upper_mark_eV": -2.2}, "U 5f": {"electrons_per_atom": 2.6, "centre_eV": -1.87, "lower_mark_eV": -3.3, "upper_mark_eV": -0.6}, "Se 4p": {"electrons_per_atom": 2.1, "centre_eV": -4.97, "lower_mark_eV": -6.3, "upper_mark_eV": -1.4}, "O 2p": {"electrons_per_atom": 4.6, "centre_eV": -2.48, "lower_mark_eV": -5.1, "upper_mark_eV": -0.8}}, "shares_within_0.3_eV_of_the_valence_band_top_percent": {"O 2p": 69, "U 5f": 22, "the rest": 9}, "shares_within_0.3_eV_of_the_conduction_band_bottom_percent": {"U 5f": 97, "O 2p": 2, "Se 4p": 1, "the rest": 1}, "shares_of_the_highest_filled_state_percent": {"O 2p": 64, "U 5f": 24, "Se 4p": 1, "the rest": 10}, "shares_of_the_lowest_empty_state_percent": {"U 5f": 99, "O 2p": 1}}, "structure": {"cell": {"a": 7.077, "b": 7.302, "c": 8.463, "alpha": 108.67, "beta": 102.43, "gamma": 100.56}, "sites": [["Rb", "2i", 0.2963, 0.629, 0.1632], ["U", "1a", 0, 0, 0], ["U", "2i", 0.4038, 0.8158, 0.7719], ["Se", "2i", 0.1659, 0.3163, 0.4404], ["O", "2i", 0.0462, 0.2077, 0.9287], ["O", "2i", 0.0441, 0.7352, 0.7282], ["O", "2i", 0.2686, 0.5621, 0.4843], ["O", "2i", 0.2878, 0.197, 0.3042], ["O", "2i", 0.3148, 0.9764, 0.0106], ["O", "2i", 0.3812, 0.0061, 0.6816], ["O", "2i", 0.4169, 0.6099, 0.8461]], "relaxed_in": "r²SCAN", "starting_structure": "a guess, made by putting other elements into another crystal's structure, and relaxing or resizing it with learned potentials"}, "ground_state": {"method": "r²SCAN", "program": "our DFT code", "energy_above_hull_meV_per_atom": 0, "magnetic_order": "none"}, "notes_on_the_results": {"notes": ["The highest energy at which Rb 4p holds most of the states is −8.60 eV, and the next band begins 2.40 eV above that."]}, "run_times": {"this_property": ["Our DFT code, r²SCAN single point with density of states (21 atoms, 4×4×4 k-mesh, 648-point k-mesh for the density of states): 3.1 min on 16 vCPUs (Intel Xeon)."]}}